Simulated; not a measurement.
{"property": "local vibrational modes of a defect", "host": "zinc-blende InP", "formula": "InP", "defect": "N on a site of P paired with Si on a site of In", "symbol": "N_P–Si_In", "charge": "+1", "space_group_of_the_host": "F-43m", "series": ["Local modes of N on a site of P paired with another defect, in zinc-blende InP", "Local modes of N_P–Si_In in zinc-blende InP, by charge", "Local modes of N_P–Si_In(+1) across hosts"], "method": "Every value is calculated by DFT, and not measured, in the plane-wave PAW program VASP 6.6.1, and is in the meta-GGA r²SCAN unless it's under another method's name. The cell has 64 sites, on the lattice of r²SCAN in our DFT code, with a shifted 2×2×2 k-mesh, a cutoff of 500 eV and the PAW files In_d, N_GW_new, P_GW and Si. Its charge has a uniform background, and its forces no correction for that. Each run began with a rough one in PBEsol, from neutral atoms, whose mismatch in charge can set off a BRMIX warning there. The form and spin that it starts from were the lowest at this charge in HSE06, in a search of many sites, shapes and spins in our DFT code, on an earlier build, in which this charge is stable for some Fermi levels. That leaves out states whose carrier spreads into the host's bands. Such a search misses a lower form in about 4% of cases. r²SCAN relaxed that start, and moved each light atom (Si#2 and N#1) by ±0.02 Å along three axes. The other force constants began as the perfect supercell's in r²SCAN, with guessed springs for new bonds. Those that a local mode needs were then calculated, by further moves along it, until at least 95% of it lay along calculated moves. That analysis is by our own code. To compare methods, r²SCAN, the screened hybrid HSE06 and the GGAs PBEsol and RPBE were each set to relax the defect in a cell of 64 sites with one k-point, and to move it there along the highest of those modes, up to three (only the highest of a degenerate set), allowing for a small change in their shape. All keep that one lattice. Each method's own would change its values. There is no dispersion term, spin–orbit coupling, temperature or zero-point expansion of the lattice.", "lab_check": "For modes of heavier atoms, r²SCAN passed a check against 45 measured lines in semiconductors, with none in an oxide. It found no mode for one. Its harmonic values of the rest were 2.0% off on average and 9% at worst, and its changes between defects in one host were 8% off, with the right sign in 269 of the 270 that were over 3%. HSE06 was about 2% off, and PBEsol and RPBE 3 to 4% too low. Over both H and heavier atoms, 45 isotope shifts were 4.6% off. Most of the measured lines were read in abstracts, reviews and tables, and no mode in a gap of the host's bands was among them.", "known_error": "No larger cell was tried in this host. In silicon, a cell of this size with this k-mesh mostly gave wavenumbers up to 3% lower than one of 216 sites, and another structure for H beside Pt or Ag. Harder PAW files at 950 eV changed 115 defects' modes by 0.5% on average and 7% at most. Moving every atom changed three defects' by at most 0.2%. A mode near a band's edge can count as local in one cell and not in another, and one can be missed if it's weakly localised, above all in a gap, or if it lies mostly on a displaced neighbour. Under 1,000 cm⁻¹ HSE06's values, which come from its forces, are now and then rough. ", "definitions": "A local mode here lies outside the perfect crystal's phonon bands (over 1% above their top, or in a gap and 2.5% clear of them), and has at least 30% of its kinetic energy on the light atoms and their neighbours. The defect's other atoms may have modes of their own, which are given apart, and only where they were calculated and lie over 2% above the bands. The point group is that of the atoms within about 3 Å of the defect, to 0.05 Å. Modes that it makes degenerate are given as one, at their mean, since the cell's shape and its k-points can split them, and can lower the point group too. Wavenumbers are harmonic unless they're called anharmonic, and are for each element's commonest isotope. Whether a mode shows in infrared absorption or Raman scattering isn't calculated. A light atom's force constants and own wavenumbers are with every other atom held, along its three principal axes, and aren't lines of a spectrum. Its quartiles are those of the wavenumbers among which its kinetic energy along that axis is shared once all atoms move. Inside the host's bands these are rough, since they rest mostly on the perfect crystal's force constants, and are no sharp lines. A small v is a vacancy.", "structure_in_r²SCAN": {"shape": "One N lies 0.40 Å from a 4-fold site of P, with 1 Si at 1.80 Å and 3 In at 2.42 Å. One Si lies 0.36 Å from a 4-fold site of In, with 1 N at 1.80 Å and 3 P at 2.37 Å. Those two atoms are 1.80 Å apart.", "point_group": "C3v", "atoms_Å": {"N#1": "0.000 0.000 0.000", "Si#2": "1.037 -1.037 1.037", "P#3": "-0.107 -2.502 2.502", "P#4": "2.503 -2.499 -0.109", "P#5": "2.502 0.110 2.500", "In#6": "-1.494 -1.173 -1.497", "In#7": "1.173 1.496 -1.495", "In#8": "-1.494 1.497 1.174"}, "largest_force_left_eV/Å": 0.01}, "electrons_in_r²SCAN": {"net_spin_μB": 0, "least_gap_within_one_spin_at_the_k_point_eV": 1.37, "energies_of_other_net_spins_above_it_unrelaxed_with_64_sites_and_one_k_point_eV": {"2 μB": 1.45}}, "top_of_the_host's_phonon_bands_in_r²SCAN": "341 cm⁻¹, from the force constants of a perfect cell of 216 sites. Those lack the long-range field of the longest longitudinal optical waves, which may lie higher, or in a gap. Without that field a gap among the optical bands can also close, and a mode in it then isn't listed.", "local_modes": [{"r²SCAN_wavenumber_cm⁻¹": 629, "degeneracy": 1, "lies": "84% above the host's phonon bands", "motion": "It mainly stretches Si#2–N#1.", "shares_of_its_kinetic_energy": {"N#1": 0.7, "Si#2": 0.29}, "moves_for_a_longest_of_1": {"N#1": "-0.58 0.58 -0.58", "Si#2": "0.26 -0.26 0.26"}, "changes_of_bonds_with_those_moves": {"N#1–Si#2": 1.46, "Si#2–P#5": -0.2, "Si#2–P#3": -0.2, "Si#2–P#4": -0.2, "N#1–In#7": -0.43, "N#1–In#6": -0.43, "N#1–In#8": -0.43}, "direction_of_N#1's_move": "0° from a ⟨111⟩ direction", "isotopes_in_r²SCAN": [{"change": "³⁰Si in place of ²⁸Si at Si#2", "wavenumber_cm⁻¹": 623, "shift_cm⁻¹": -6.1}, {"change": "¹⁵N in place of ¹⁴N at N#1", "wavenumber_cm⁻¹": 615, "shift_cm⁻¹": -14.8}], "by_method_with_64_sites_and_one_k_point_cm⁻¹": {"r²SCAN": 635, "HSE06": 641, "PBEsol": 615, "RPBE": 623}, "methods'_range_as_%_of_their_mean": 4.2}, {"r²SCAN_wavenumber_cm⁻¹": 408, "degeneracy": 2, "split_in_this_cell_into_cm⁻¹": [408, 408], "lies": "19% above the host's phonon bands", "shares_of_its_kinetic_energy": {"Si#2": 0.45, "N#1": 0.4, "P#3": 0.04, "P#5": 0.04, "P#4": 0.03}, "isotopes_in_r²SCAN": [{"change": "³⁰Si in place of ²⁸Si at Si#2", "wavenumber_cm⁻¹": 402, "shift_cm⁻¹": -6.0}, {"change": "¹⁵N in place of ¹⁴N at N#1", "wavenumber_cm⁻¹": 403, "shift_cm⁻¹": -5.1}], "by_method_with_64_sites_and_one_k_point_cm⁻¹": {"r²SCAN": 407, "HSE06": 417, "PBEsol": 393, "RPBE": 403}, "methods'_range_as_%_of_their_mean": 5.8}, {"r²SCAN_wavenumber_cm⁻¹": 357, "degeneracy": 1, "lies": "5% above the host's phonon bands, but so near them that the longest longitudinal optical waves, which the cell lacks, may reach it", "shares_of_its_kinetic_energy": {"Si#2": 0.29, "P#5": 0.17, "P#4": 0.15, "P#3": 0.14, "N#1": 0.13}, "moves_for_a_longest_of_1": {"N#1": "-0.59 0.50 -0.54", "Si#2": "-0.59 0.57 -0.57", "P#3": "-0.01 -0.46 0.47", "P#4": "0.50 -0.49 -0.01", "P#5": "0.52 0.01 0.50", "In#6": "0.05 0.02 0.05", "In#7": "-0.02 -0.05 0.05", "In#8": "0.05 -0.05 -0.02"}, "changes_of_bonds_with_those_moves": {"Si#2–P#5": 1.08, "Si#2–P#3": 0.99, "Si#2–P#4": 1.05, "N#1–In#7": -0.42, "N#1–In#6": -0.53, "N#1–In#8": -0.48}, "direction_of_Si#2's_move": "1° from a ⟨111⟩ direction", "isotopes_in_r²SCAN": [{"change": "³⁰Si in place of ²⁸Si at Si#2", "wavenumber_cm⁻¹": 354, "shift_cm⁻¹": -3.5}, {"change": "¹⁵N in place of ¹⁴N at N#1", "wavenumber_cm⁻¹": 355, "shift_cm⁻¹": -1.6}], "by_method_with_64_sites_and_one_k_point_cm⁻¹": {"r²SCAN": 354, "HSE06": 360, "PBEsol": 341, "RPBE": 354}, "methods'_range_as_%_of_their_mean": 5.5}, {"r²SCAN_wavenumber_cm⁻¹": 267, "degeneracy": 2, "split_in_this_cell_into_cm⁻¹": [268, 267], "lies": "in the gap between the host's phonon bands, from 179 to 295 cm⁻¹", "motion": "It's mostly a motion of other atoms, with under a tenth of its kinetic energy on Si#2 and N#1.", "shares_of_its_kinetic_energy": {"P#4": 0.27, "P#5": 0.27, "P#3": 0.26, "N#1": 0.03}, "isotopes_in_r²SCAN": [{"change": "¹⁵N in place of ¹⁴N at N#1", "wavenumber_cm⁻¹": 267, "shift_cm⁻¹": -0.3}]}, {"r²SCAN_wavenumber_cm⁻¹": 216, "degeneracy": 1, "lies": "in the gap between the host's phonon bands, from 179 to 295 cm⁻¹", "shares_of_its_kinetic_energy": {"Si#2": 0.27, "P#5": 0.16, "P#3": 0.13, "P#4": 0.13, "N#1": 0.12, "In#6": 0.02, "In#7": 0.02}, "moves_for_a_longest_of_1": {"N#1": "0.58 -0.47 0.58", "Si#2": "0.62 -0.49 0.61", "P#3": "0.18 -0.44 0.46", "P#4": "0.47 -0.42 0.17", "P#5": "0.51 -0.11 0.51", "In#6": "-0.10 0.00 -0.10", "In#7": "0.01 0.09 -0.10", "In#8": "-0.10 0.09 0.01"}, "changes_of_bonds_with_those_moves": {"N#1–In#7": 0.49, "N#1–In#6": 0.61, "N#1–In#8": 0.48}, "direction_of_Si#2's_move": "6° from a ⟨111⟩ direction", "isotopes_in_r²SCAN": [{"change": "³⁰Si in place of ²⁸Si at Si#2", "wavenumber_cm⁻¹": 214, "shift_cm⁻¹": -2.1}, {"change": "¹⁵N in place of ¹⁴N at N#1", "wavenumber_cm⁻¹": 215, "shift_cm⁻¹": -0.9}]}, {"r²SCAN_wavenumber_cm⁻¹": 209, "degeneracy": 2, "split_in_this_cell_into_cm⁻¹": [210, 209], "lies": "in the gap between the host's phonon bands, from 179 to 295 cm⁻¹", "shares_of_its_kinetic_energy": {"Si#2": 0.27, "P#3": 0.12, "P#4": 0.12, "N#1": 0.1, "P#5": 0.1}, "isotopes_in_r²SCAN": [{"change": "³⁰Si in place of ²⁸Si at Si#2", "wavenumber_cm⁻¹": 207, "shift_cm⁻¹": -2.0}, {"change": "¹⁵N in place of ¹⁴N at N#1", "wavenumber_cm⁻¹": 209, "shift_cm⁻¹": -0.8}]}], "light_atoms_in_r²SCAN": [{"atom": "Si#2", "neighbours_Å": {"N#1": 1.796, "P#5": 2.367, "P#3": 2.367, "P#4": 2.367}, "principal_axes": [{"axis": "-0.58 0.57 -0.58", "force_constant_eV/Å²": 17.9, "own_wavenumber_cm⁻¹": 417, "quartiles_cm⁻¹": [220, 360, 630]}, {"axis": "-0.51 0.30 0.81", "force_constant_eV/Å²": 11.0, "own_wavenumber_cm⁻¹": 328, "quartiles_cm⁻¹": [210, 340, 410]}, {"axis": "0.64 0.76 0.12", "force_constant_eV/Å²": 11.0, "own_wavenumber_cm⁻¹": 328, "quartiles_cm⁻¹": [210, 340, 410]}]}, {"atom": "N#1", "neighbours_Å": {"Si#2": 1.796, "In#7": 2.418, "In#6": 2.418, "In#8": 2.419}, "principal_axes": [{"axis": "-0.58 0.58 -0.58", "force_constant_eV/Å²": 15.6, "own_wavenumber_cm⁻¹": 550, "quartiles_cm⁻¹": [360, 630, 630]}, {"axis": "0.32 0.81 0.49", "force_constant_eV/Å²": 6.22, "own_wavenumber_cm⁻¹": 347, "quartiles_cm⁻¹": [310, 340, 410]}, {"axis": "0.75 0.09 -0.66", "force_constant_eV/Å²": 6.2, "own_wavenumber_cm⁻¹": 347, "quartiles_cm⁻¹": [300, 340, 410]}]}], "bonds_by_method_with_64_sites_and_one_k_point_Å": {"N#1–Si#2": {"r²SCAN": 1.793, "HSE06": 1.792, "PBEsol": 1.805, "RPBE": 1.804}}, "host_crystal": {"primitive_cell_Å": ["2.9534 -2.9534 0.0000", "-2.9534 0.0000 -2.9533", "2.9534 2.9534 0.0000"], "supercell_matrices": {"64 sites": [[-2, -4, -2], [-2, 0, 2], [-2, 0, -2]]}}, "run_times": ["r²SCAN relaxation, force constants and local modes, in VASP, in the small cell, on a 2×2×2 k-mesh (64 atoms): 15,118 s on 32 vCPUs (AMD EPYC).", "r²SCAN relaxation and displacements, in VASP, in the small cell (64 atoms): 1,898 s on 16 vCPUs (AMD EPYC).", "HSE06 relaxation and displacements, in VASP, in the small cell (64 atoms): 2,863 s on 32 vCPUs (Intel Xeon).", "PBEsol relaxation and displacements, in VASP, in the small cell (64 atoms): 746 s on 16 vCPUs (Intel Xeon).", "RPBE relaxation and displacements, in VASP, in the small cell (64 atoms): 552 s on 16 vCPUs (Intel Xeon).", "r²SCAN single point at another spin, in VASP, in the small cell (64 atoms): 360 s on 16 vCPUs (AMD EPYC)."]}